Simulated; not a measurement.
{"series": "Pairs of Ti on a site of Hf with a defect between the sites in polar orthorhombic HfO2, at the charge 0", "what_changes": "the partner", "about": "These values are gathered from the members' own records, and the series may have further members that aren't given here. A pair of members is compared in the methods that have both. The methods disagree on it if two put it in opposite orders, each by more than any stated margin, and it's otherwise too close to tell if one is within that margin. Signs are counted likewise. A percentage is null where the mean size is within the margin. Agreement between methods doesn't show that they're right.", "quantities": [{"quantity": "the relaxation volume, in Å³", "methods_and_checks": ["Plane-wave PAW DFT, from supercells' stresses, with each method on its own lattice. Against measurements, and as a share of their mean size, HSE06 missed the volumes of 12 dopants in Si, Ge, GaAs and diamond by 20% on average, the pressure shifts of 16 levels in Si, Ge, GaAs and InP by 19%, and the traceless dipoles of 6 defects in Si and diamond by 26%, with every clear sign right. Most of those levels' shifts are largely the band's own. No other host was checked, and so no oxide or nitride."], "members": [{"member": "an interstitial H", "HSE06": -0.2, "DD-r²SCAN": -0.2, "r²SCAN": -0.3}, {"member": "an interstitial O", "HSE06": 4.1, "DD-r²SCAN": 3.6, "r²SCAN": 4.1}], "agreement": {"margin": 0.7, "all methods": {"on_each_member's_sign": {"agree": 1, "disagree": 0, "too_close_to_tell": 1}, "on_each_pair's_order": {"agree": 1, "disagree": 0}}, "DD-r²SCAN against HSE06": {"on_each_member's_sign": {"agree": 1, "disagree": 0, "too_close_to_tell": 1}, "on_each_pair's_order": {"agree": 1, "disagree": 0}, "mean_difference": -0.25, "mean_absolute_difference_as_percent_of_the_mean_size": 11.6, "mean_absolute_difference_in_changes_between_members_as_percent_of_their_mean_size": 11.6}, "r²SCAN against HSE06": {"on_each_member's_sign": {"agree": 1, "disagree": 0, "too_close_to_tell": 1}, "on_each_pair's_order": {"agree": 1, "disagree": 0}, "mean_difference": -0.05, "mean_absolute_difference_as_percent_of_the_mean_size": 2.3, "mean_absolute_difference_in_changes_between_members_as_percent_of_their_mean_size": 2.3}}}]}